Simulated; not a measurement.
{"formula": "GeNb2O6", "space_group": "R3", "property": "effective masses", "method": {"name": "r²SCAN without spin–orbit coupling or phonons, as the bare bands' conductivity masses, averaged over each edge's carriers at 300 K", "program": "The DFT code and BoltzTraP2 26.3.1"}, "notes": ["A carrier's mass is the harmonic mean over directions.", "The distance to the next band is the least at one k-point, among the states within 0.1 eV of the edge.", "Values are capped at 50 mₑ. A heavier mass is only rough, and the interpolation's noise can make it far too light.", "Coordinates of k are in the reciprocal axes of the conventional cell.", "The remaining notes are on the crystal's structure and ground state.", "The gap in r²SCAN is typically 20 to 30% too narrow, by our tests."], "caution": "Some of these results are doubtful; see the notes after them.", "values": {"electron_mass_mₑ": 5.0, "electron_masses_by_direction_mₑ": {"in the ab plane": 3.4, "along c": "over 50"}, "electron_density_of_states_mass_mₑ": 14, "effective_density_of_conduction_states_at_300_K_per_cm3": 1.3e+21, "conduction_bottom_at": "near k = (0.33, 0.33, 0)", "distance_to_the_next_conduction_band_eV": 0.4, "hole_mass_mₑ": 8.7, "hole_masses_by_direction_mₑ": {"in the ab plane": 12, "along c": 5.6}, "hole_density_of_states_mass_mₑ": 8.8, "effective_density_of_valence_states_at_300_K_per_cm3": 6.5e+20, "valence_top_at": "Γ", "distance_to_the_next_valence_band_eV": 0.36}, "structure": {"cell": {"a": 10.488, "c": 11.602}, "sites": [["Ge", "3a", 0, 0, 0], ["Ge", "3a", 0, 0, 0.2357], ["Ge", "3a", 0, 0, 0.5684], ["Nb", "9b", 0.0031, 0.657, 0.8131], ["Nb", "9b", 0.017, 0.3392, 0.1092], ["O", "9b", 0.0214, 0.5107, 0.428], ["O", "9b", 0.0514, 0.6772, 0.9641], ["O", "9b", 0.0508, 0.3797, 0.9576], ["O", "9b", 0.0836, 0.1675, 0.113], ["O", "9b", 0.1814, 0.3651, 0.4883], ["O", "9b", 0.194, 0.0979, 0.4863]], "relaxed_in": "r²SCAN", "starting_structure": "a guess, made by putting other elements into another crystal's structure, and relaxing or resizing it with learned potentials"}, "ground_state": {"method": "r²SCAN", "program": "dft", "energy_above_hull_meV_per_atom": 72, "magnetic_order": "none"}, "notes_on_the_results": {"notes": ["Electrons, whose edge lies at a point near k = (0.33, 0.33, 0): 3.35 mₑ in the ab plane and 240 along c, with a harmonic mean of 5.00. Their density-of-states mass, with all bands and valleys, is 13.8 mₑ. At the edge's own wavevector, the next band lies 0.51 eV higher. Among the states within 0.1 eV of the edge, that vertical distance falls to about 0.40 eV.", "The remaining notes are on the crystal's structure and ground state.", "Another structure of this formula, one built by analogy with a form of SnNb₂O₆, in space group Cc, lies 55 meV per atom below the crystal."], "on_the_method": {"known_error": "We have no test on bands as narrow as its electrons' and holes', whose masses depend strongly on the functional, and whose real carriers often hop as small polarons."}}, "run_times": {"this_property": ["r²SCAN single point with band energies, 4 runs (27 atoms, 32 k-points): from 14 s (bands at 32 k-points) to 97 s (bands at 320 k-points) on 16 vCPUs (AMD EPYC), summing to 4.5 min.", "r²SCAN single point with band energies (27 atoms, 32 k-points, bands at 1 k-point): 15 s on 4 vCPUs (AMD EPYC).", "BoltzTraP2, band interpolation and Boltzmann transport (27 atoms, 4 bands, 222 irreducible k-points): 3 s on 4 vCPUs (AMD EPYC).", "Together these used 74 vCPU-minutes."]}}